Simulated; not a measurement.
{"material": "amorphous Si₅₉Ta₄₁ oxynitride with 20% N", "family": "silicate, aluminate and oxynitride glasses", "design": {"Al": 0, "Mg": 0, "Sr": 0, "La": 0, "Y": 0, "Sc": 0, "Ta": 41, "Ti": 0, "nitrogen": 20}, "nominal_atomic_percent": {"Si": 19.64, "Ta": 13.65, "O": 53.37, "N": 13.34}, "method": "One small cell of this glass, which a learned potential quenched from the melt. r²SCAN in the DFT code relaxed the atoms without spin, in a cell whose volume the potential had set, and HSE06 was run on the result. A gap lies between a cell's highest filled and lowest empty levels at Γ, so tail and defect states count. The formation energy is from the elements' crystals and O₂ and N₂ molecules, with no correction. The quench is many orders of magnitude faster than any real melt's, and the glass has no hydrogen or pores, so a deposited film may be denser or lighter. This composition may crystallise, unmix or lose nitrogen when it is really melted.", "check_against_measurements": "None of these values has been checked against measurements.", "atoms_in_the_cell": {"N": 11, "O": 43, "Si": 16, "Ta": 11}, "shows_crystalline_order": false, "formation_energy_ev_per_atom": -2.469, "r2scan_gap_ev": 2.141, "hse06_gap_ev": 3.056, "relaxation": {"converged": true, "steps": 10, "energy_change_ev": -0.396, "largest_force_left_ev_per_angstrom": 0.021}, "structure_from_the_learned_potential": {"cubic_cell_side_angstrom": 10.651, "positions_angstrom": {"N": [[4.709, 2.276, 2.497], [6.083, 1.86, 6.818], [8.865, 7.54, 5.161], [4.186, 4.474, 0.553], [2.406, 9.491, 0.812], [8.757, 9.292, 2.929], [2.228, 2.195, 2.474], [7.497, 3.033, 2.466], [2.133, 3.799, 6.927], [9.151, 5.406, 0.979], [4.887, 9.682, 5.786]], "O": [[6.115, 6.078, 9.865], [3.646, 7.66, 4.587], [8.957, 1.793, 7.429], [4.532, 8.299, 1.883], [2.085, 0.903, 6.983], [6.434, 8.482, 3.908], [10.547, 9.781, 7.019], [7.137, 9.012, 10.581], [6.528, 0.691, 1.286], [10.306, 2.831, 1.946], [8.604, 2.993, 9.952], [4.712, 8.88, 9.921], [3.274, 6.999, 10.572], [0.46, 2.183, 5.612], [3.31, 1.22, 10.38], [0.255, 0.329, 2.901], [1.26, 5.553, 8.924], [7.93, 9.791, 5.653], [10.32, 6.863, 2.997], [1.352, 10.389, 9.12], [3.718, 10.637, 3.509], [5.211, 7.566, 7.636], [1.853, 3.505, 0.127], [0.394, 5.842, 5.227], [10.277, 6.987, 7.498], [4.768, 4.362, 6.396], [6.513, 3.834, 4.778], [7.071, 0.699, 9.334], [3.165, 2.136, 4.985], [5.998, 3.361, 9.56], [7.245, 4.026, 7.361], [3.943, 4.945, 8.77], [8.935, 0.108, 0.514], [0.791, 0.955, 0.549], [10.206, 8.035, 0.737], [1.145, 5.946, 1.129], [2.834, 6.251, 6.778], [7.773, 8.251, 8.117], [6.419, 0.91, 3.939], [8.742, 2.604, 4.934], [2.369, 8.976, 7.163], [8.76, 5.037, 3.991], [9.965, 4.098, 6.963]], "Si": [[7.921, 3.663, 4.023], [5.192, 4.712, 9.865], [1.396, 10.223, 7.546], [3.47, 4.793, 7.199], [0.73, 1.619, 2.046], [2.053, 0.124, 10.523], [9.693, 2.642, 6.253], [2.005, 2.29, 6.137], [9.742, 6.287, 4.365], [6.314, 1.755, 2.5], [7.373, 10.605, 0.105], [10.305, 6.543, 1.409], [6.121, 3.517, 6.303], [8.013, 8.746, 4.274], [3.641, 8.482, 0.479], [3.456, 1.612, 3.476]], "Ta": [[6.32, 0.292, 5.703], [4.608, 8.959, 3.648], [3.838, 8.084, 6.474], [2.321, 5.354, 10.468], [7.425, 2.416, 8.519], [8.852, 3.614, 1.059], [9.994, 9.709, 1.694], [3.436, 2.711, 0.929], [9.223, 8.397, 6.931], [6.218, 7.887, 9.297], [0.689, 5.359, 7.072]]}}, "structure_relaxed_by_dft": {"cubic_cell_side_angstrom": 10.651, "positions_angstrom": {"N": [[4.715, 2.235, 2.493], [6.121, 1.834, 6.783], [8.877, 7.588, 5.178], [4.169, 4.472, 0.555], [2.309, 9.469, 0.834], [8.809, 9.33, 2.932], [2.254, 2.169, 2.459], [7.533, 3.022, 2.476], [2.169, 3.787, 6.871], [9.101, 5.377, 1.009], [4.868, 9.702, 5.832]], "O": [[6.064, 6.125, 9.886], [3.699, 7.677, 4.579], [9.002, 1.808, 7.424], [4.507, 8.328, 1.872], [2.084, 0.905, 7.01], [6.478, 8.56, 3.908], [10.51, 9.797, 7.042], [7.074, 9.019, 10.589], [6.553, 0.712, 1.269], [10.352, 2.88, 1.954], [8.694, 2.981, 9.917], [4.627, 8.863, 9.91], [3.215, 6.97, 10.646], [0.483, 2.159, 5.577], [3.309, 1.183, 10.382], [0.237, 0.365, 2.878], [1.245, 5.522, 8.923], [7.942, 9.852, 5.673], [10.301, 6.848, 3.005], [1.36, 10.336, 9.118], [3.692, 10.584, 3.487], [5.16, 7.579, 7.652], [1.836, 3.472, 0.193], [0.377, 5.892, 5.265], [10.238, 6.993, 7.509], [4.819, 4.376, 6.429], [6.482, 3.819, 4.75], [7.076, 0.709, 9.323], [3.188, 2.064, 4.987], [6.065, 3.415, 9.564], [7.307, 3.988, 7.328], [3.927, 4.924, 8.772], [8.945, 0.092, 0.465], [0.761, 0.964, 0.517], [10.186, 8.025, 0.77], [1.08, 5.888, 1.117], [2.844, 6.239, 6.775], [7.698, 8.299, 8.108], [6.421, 0.88, 3.92], [8.745, 2.638, 4.957], [2.316, 8.967, 7.103], [8.729, 5.067, 4.059], [10.079, 4.073, 6.958]], "Si": [[7.912, 3.678, 4.029], [5.173, 4.719, 9.883], [1.363, 10.223, 7.548], [3.499, 4.787, 7.189], [0.741, 1.633, 2.017], [2.023, 0.116, 10.529], [9.734, 2.631, 6.234], [2.02, 2.258, 6.116], [9.734, 6.304, 4.387], [6.326, 1.77, 2.489], [7.375, 10.606, 0.088], [10.266, 6.533, 1.413], [6.156, 3.498, 6.296], [8.052, 8.818, 4.296], [3.559, 8.468, 0.493], [3.469, 1.575, 3.457]], "Ta": [[6.315, 0.303, 5.688], [4.651, 8.966, 3.61], [3.839, 8.145, 6.456], [2.297, 5.315, 10.489], [7.508, 2.436, 8.544], [8.876, 3.583, 1.059], [10.018, 9.736, 1.663], [3.442, 2.684, 0.896], [9.209, 8.383, 6.983], [6.151, 7.91, 9.309], [0.776, 5.345, 7.06]]}}, "run_times": ["a learned potential's quench at 7 K/ps in LAMMPS, 4 melts to a run, 4 runs (399 to 400 atoms): 3,882 to 4,026 s each on 4 vCPUs (AMD EPYC).", "a learned potential's quench of 6 small cells in LAMMPS (81 atoms): 193 s on 4 vCPUs (AMD EPYC).", "r²SCAN relaxation, 6 runs (81 atoms): 51 to 97 s each on 16 vCPUs (Intel Xeon).", "r²SCAN single point, 6 runs (81 atoms): 6 to 15 s each on 16 vCPUs (AMD EPYC, Intel Xeon).", "HSE06 single point, 6 runs (81 atoms): 17 to 37 s each on 16 vCPUs (Intel Xeon)."]}